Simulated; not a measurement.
{"material": "I4/mmm BaO₂(001) on F-43m ZnTe(100)", "family": "junctions of semiconductors and insulators", "design": {"substrate": "ZnTe", "film": "BaO2", "fit": 1}, "method": "One abrupt interface between two stoichiometric slabs in vacuum, at 0 K, with the film strained to the substrate. Indices are on the axes of each space group's standard setting. Each crystal was relaxed beforehand in r²SCAN+rVV10 in VASP. The learned potential PET-MAD ranked its faces and endings, and with D3 chose the arrangement, and but for magnetic metals and some other magnets set the film's thinning and inner displacements and each slab's far face, which DFT holds as they are. r²SCAN+rVV10 in our DFT code (PAW, 480 eV, dipole correction) relaxed up to 6 Å on each side of the interface, and the same atoms of each slab alone, for up to three pairs of endings. The values are those of the pair with the highest work of separation less the cost of its two cuts, which is the potential's less what the bare slabs gain in DFT. Band edges are those of the unstrained bulk crystals in HSE06, plus any spin–orbit shift from r²SCAN in VASP, lined up by the atoms' potentials in each slab's middle, and followed to the interface along any field there.", "check_against_measurements": {"summary": "The valence offsets were compared with published measurements on 103 pairs, whatever face was measured, and the conduction offsets on 40, many of them derived from measured gaps. They were 0.91 and 0.93 eV off (root mean square). Half of the valence offsets were within 0.38 eV, but 19 missed by over 1 eV, and the worst by 3.9 eV. Sorted afterwards, those with a face that is said to be made neutral by a partly filled plane, or with a warning of a field, did no better than predicting no change, and those with a gap of over 6 eV were about 1.2 eV off. The work and the dipole are unchecked. About a fifth of the library was added after this comparison: most of its magnets, ordered alloys and semimetals, every crystal of over 24 atoms, and those with Pr, Nd or a noble gas.", "properties": {"valence offset": {"bar": "missed, with a mean error in a change of 0.92 eV, against a bar of 0.35 and 1.76 for predicting no change", "least_change_taken_as_resolved": "0.95 eV"}, "conduction offset": {"bar": "missed, with a mean error in a change of 0.70 eV, against a bar of 0.35 and 1.42 for predicting no change", "least_change_taken_as_resolved": "0.95 eV"}}}, "known_limit": "Our DFT code often warns that a k-mesh, which is shifted off Γ, lacks the crystal's symmetry. For 107 bulk crystals with that warning, the HSE06 gaps were within 0.1 eV of VASP's. Its effect on the slabs is untested.", "warnings": ["Nothing tests how far the two crystals would react in time, or whether this interface could be grown. Other faces, endings or oxygen contents can give very different values."], "caution": "Some of these results are doubtful; see the notes after them.", "substrate": {"formula": "ZnTe", "space_group": "F-43m", "lattice_lengths_A": [6.085, 6.085, 6.085], "face": "(100)", "cells_in_the_ending": 2, "outer_planes_before_relaxing": "Zn, Te₂ at 1.5 Å", "on_the_relaxed_bare_face": "each element's outermost atom lies at a depth of 0.0 Å for Zn and 0.1 Å for Te", "hse06_gap_eV": 2.03, "r2scan_rvv10_gap_without_spin_orbit_coupling_eV": 1.83, "spin_orbit_coupling_included": true, "bare_ionisation_energy_eV": 5.16, "bare_electron_affinity_eV": 3.13}, "film": {"formula": "BaO2", "space_group": "I4/mmm", "lattice_lengths_A": [3.79, 3.79, 6.813], "face": "(001)", "cells_in_the_ending": 1, "outer_planes_before_relaxing": "O, Ba at 0.7 Å, O at 1.5 Å", "on_the_relaxed_bare_face": "each element's outermost atom lies at a depth of 0.0 Å for O and 0.8 Å for Ba", "note": "The lattice lengths are the unstrained crystal's, and the bare levels the strained film's.", "hse06_gap_eV": 3.86, "r2scan_rvv10_gap_without_spin_orbit_coupling_eV": 2.68, "spin_orbit_coupling_included": true, "bare_ionisation_energy_eV": 5.59, "bare_electron_affinity_eV": 1.73}, "fit": "5 cells of BaO₂(001) on 4 of ZnTe(100), with [2-10] along [01-1], in 74.1 Å² and 138 atoms; the film is strained by +1.5% and +1.5% in the plane and −0.4% along its normal", "values": {"valence_offset_eV": -2.14, "conduction_offset_eV": -0.32, "work_of_separation_J_per_m2": 0.44, "shortest_distance_across_A": 2.07, "interface_dipole_eV": -1.72, "alignment": "staggered (type II), with the lower conduction edge in BaO₂ and the higher valence edge in ZnTe"}, "standard_errors": {}, "definitions": {"valence_offset_eV": "The film's valence edge less the substrate's.", "conduction_offset_eV": "The film's conduction edge less the substrate's.", "work_of_separation_J_per_m2": "The energy to part the interface into two relaxed slabs, with the film still strained.", "shortest_distance_across_A": "The shortest distance between an atom of the substrate and one of the film.", "interface_dipole_eV": "How far joining raises the film's levels against the substrate's, from where a common vacuum level puts them."}, "search": ["the learned potential PET-MAD, with D3's dispersion, relaxed 32 placings of 2 pairs of endings, and has a work of separation of 0.40 J/m² for this one", "ZnTe(100) is made neutral by a partly filled outer plane, and ends, before relaxing and in 2 cells of its face, in Zn, Te₂ at 1.5 Å", "BaO₂ ends, before relaxing and in one cell of its face, in O, Ba at 0.7 Å, O at 1.5 Å"], "other_endings": ["in the same DFT with ZnTe ending in Te, Zn₂ at 1.5 Å, which ranks 0.48 J/m² behind: valence offset +0.16 eV, conduction offset +1.98 eV, dipole −0.42 eV and work of separation 0.19 J/m², with a bare ionisation energy of 6.17 eV for ZnTe and O–Te nearest across (its joined cell's furthest atom, of Zn, moved 0.63 Å)"], "bonding": "shortest distance across 2.07 Å (O–Zn, the film's atom first); contacts within 1.17 times their covalent radii and 0.7 Å of both atoms' shortest: O–Zn 2.7 per nm² at 2.07 Å, Ba–Te 2.7 per nm² at 3.61 Å", "structure": {"cell_A": [[0.0, 8.606, 0.0], [-8.606, 0.0, 0.0], [0.0, 0.0, 50.4]], "symbols": "Zn Te Te Zn Zn Te Te Zn Zn Te Te Zn Zn Te Te Zn Zn Te Te Zn Zn Te Te Zn Zn Te Te Zn Zn Te Te Zn Zn Te Te Zn Zn Te Te Zn Zn Te Te Zn Zn Te Te Zn O Ba O O Ba O O Ba O O Ba O O Ba O O Ba O O Ba O O Ba O O Ba O O Ba O O Ba O O Ba O O Ba O O Ba O O Ba O O Ba O O Ba O O Ba O O Ba O O Ba O O Ba O O Ba O O Ba O O Ba O O Ba O O Ba O O Ba O O Ba O O Ba O O Ba O", "substrate_atoms": 48, "positions_from_the_learned_potential_A": [[-4.31, 4.31, 6.92], [-8.6, 6.18, 6.96], [-8.6, 2.44, 6.97], [-2.15, 6.45, 8.56], [-2.15, 2.15, 8.56], [-2.16, 4.3, 10.09], [-6.44, 4.3, 10.09], [-4.3, 4.3, 11.62], [0.0, 4.3, 11.62], [0.0, 6.45, 13.14], [0.0, 2.15, 13.14], [-2.15, 6.45, 14.66], [-2.15, 2.15, 14.66], [-2.15, 4.3, 16.18], [-6.45, 4.3, 16.18], [-4.3, 4.3, 17.7], [0.0, 4.3, 17.7], [-8.59, 6.45, 19.24], [-8.59, 2.16, 19.19], [-2.16, 6.45, 20.74], [-2.15, 2.15, 20.67], [-2.52, 4.27, 22.22], [-6.42, 4.25, 22.36], [-0.2, 3.8, 23.07], [-0.0, 0.01, 6.92], [-4.3, 1.87, 6.96], [-4.3, 6.74, 6.97], [-6.45, 2.15, 8.56], [-6.45, 6.46, 8.56], [-6.47, 0.0, 10.09], [-2.14, 0.0, 10.09], [0.0, 0.0, 11.62], [-4.3, 0.0, 11.62], [-4.3, 2.15, 13.14], [-4.3, 6.45, 13.14], [-6.45, 2.15, 14.66], [-6.45, 6.45, 14.66], [-6.45, 0.0, 16.18], [-2.15, 0.0, 16.18], [0.0, 0.0, 17.7], [-4.3, 0.0, 17.7], [-4.32, 2.15, 19.19], [-4.33, 6.46, 19.24], [-6.46, 2.15, 20.74], [-6.46, 6.45, 20.83], [-6.51, 0.04, 22.35], [-1.81, 0.03, 22.22], [-4.12, 0.51, 23.07], [-6.47, 2.16, 43.48], [-0.44, 3.02, 42.72], [-3.02, 3.89, 41.99], [-0.44, 3.03, 40.11], [-3.02, 3.89, 39.37], [-0.43, 3.03, 38.63], [-6.46, 2.17, 36.73], [-0.43, 3.03, 35.98], [-3.02, 3.89, 35.24], [-0.43, 3.03, 33.33], [-3.01, 3.9, 32.59], [-0.43, 3.03, 31.84], [-6.46, 2.17, 29.94], [-0.43, 3.02, 29.21], [-2.99, 3.84, 28.45], [-0.36, 3.14, 26.33], [-3.03, 3.94, 25.78], [-0.5, 2.85, 24.86], [-3.02, 3.88, 43.48], [-5.6, 4.74, 42.72], [-8.19, 5.61, 41.99], [-5.6, 4.75, 40.11], [-8.18, 5.61, 39.37], [-5.6, 4.76, 38.63], [-3.02, 3.89, 36.73], [-5.6, 4.76, 35.98], [-8.18, 5.62, 35.24], [-5.6, 4.75, 33.33], [-8.18, 5.62, 32.59], [-5.6, 4.76, 31.84], [-3.02, 3.89, 29.94], [-5.59, 4.74, 29.24], [-8.2, 5.58, 28.46], [-5.55, 4.78, 26.72], [-8.13, 5.71, 25.91], [-5.64, 4.72, 25.22], [-4.74, 7.32, 43.48], [-7.32, 8.18, 42.72], [-1.3, 0.45, 41.99], [-7.32, 8.2, 40.11], [-1.3, 0.45, 39.37], [-7.32, 8.2, 38.63], [-4.74, 7.34, 36.73], [-7.32, 8.2, 35.98], [-1.29, 0.45, 35.24], [-7.32, 8.2, 33.33], [-1.29, 0.45, 32.59], [-7.32, 8.2, 31.84], [-4.74, 7.34, 29.94], [-7.33, 8.2, 29.24], [-1.33, 0.5, 28.45], [-7.38, 8.16, 26.71], [-1.29, 0.37, 25.78], [-7.29, 8.2, 25.22], [-1.3, 0.44, 43.48], [-3.88, 1.3, 42.72], [-6.46, 2.17, 41.99], [-3.88, 1.31, 40.11], [-6.46, 2.17, 39.37], [-3.88, 1.31, 38.63], [-1.29, 0.45, 36.73], [-3.88, 1.31, 35.98], [-6.46, 2.17, 35.24], [-3.88, 1.31, 33.33], [-6.46, 2.17, 32.59], [-3.88, 1.31, 31.84], [-1.29, 0.45, 29.94], [-3.88, 1.31, 29.22], [-6.46, 2.17, 28.45], [-3.96, 1.18, 26.32], [-6.46, 2.15, 25.77], [-3.82, 1.47, 24.85], [-8.19, 5.6, 43.48], [-2.16, 6.46, 42.72], [-4.74, 7.33, 41.99], [-2.16, 6.48, 40.11], [-4.74, 7.33, 39.37], [-2.15, 6.48, 38.63], [-8.18, 5.62, 36.73], [-2.15, 6.48, 35.98], [-4.74, 7.34, 35.24], [-2.16, 6.48, 33.33], [-4.74, 7.34, 32.59], [-2.15, 6.48, 31.84], [-8.18, 5.62, 29.94], [-2.16, 6.47, 29.22], [-4.73, 7.38, 28.46], [-2.16, 6.47, 26.63], [-4.79, 7.21, 25.9], [-2.16, 6.46, 25.14]], "relaxed_positions_A": [[-4.31, 4.31, 6.92], [-8.6, 6.18, 6.96], [-8.6, 2.44, 6.97], [-2.15, 6.45, 8.56], [-2.15, 2.15, 8.56], [-2.16, 4.3, 10.09], [-6.44, 4.3, 10.09], [-4.3, 4.3, 11.62], [0.0, 4.3, 11.62], [0.0, 6.45, 13.14], [0.0, 2.15, 13.14], [-2.15, 6.45, 14.66], [-2.15, 2.15, 14.66], [-2.15, 4.3, 16.18], [-6.45, 4.3, 16.18], [-4.3, 4.3, 17.7], [0.0, 4.3, 17.7], [-8.59, 6.45, 19.24], [-8.6, 2.16, 19.2], [-2.15, 6.46, 20.75], [-2.15, 2.15, 20.69], [-2.49, 4.28, 22.25], [-6.39, 4.25, 22.35], [-0.16, 3.78, 23.08], [-0.0, 0.01, 6.92], [-4.3, 1.87, 6.96], [-4.3, 6.74, 6.97], [-6.45, 2.15, 8.56], [-6.45, 6.46, 8.56], [-6.47, 0.0, 10.09], [-2.14, 0.0, 10.09], [0.0, 0.0, 11.62], [-4.3, 0.0, 11.62], [-4.3, 2.15, 13.14], [-4.3, 6.45, 13.14], [-6.45, 2.15, 14.66], [-6.45, 6.45, 14.66], [-6.45, 0.0, 16.18], [-2.15, 0.0, 16.18], [0.0, 0.0, 17.7], [-4.3, 0.0, 17.7], [-4.31, 2.14, 19.2], [-4.32, 6.46, 19.24], [-6.46, 2.15, 20.73], [-6.46, 6.45, 20.82], [-6.52, 0.05, 22.35], [-1.82, 0.03, 22.25], [-4.14, 0.53, 23.08], [-6.47, 2.15, 43.49], [-0.44, 3.01, 42.73], [-3.03, 3.88, 42.0], [-0.44, 3.02, 40.12], [-3.02, 3.88, 39.38], [-0.44, 3.02, 38.64], [-6.46, 2.16, 36.74], [-0.44, 3.02, 35.99], [-3.02, 3.88, 35.25], [-0.44, 3.02, 33.35], [-3.02, 3.89, 32.6], [-0.44, 3.02, 31.86], [-6.46, 2.16, 29.95], [-0.43, 3.02, 29.21], [-2.98, 3.82, 28.47], [-0.31, 3.14, 26.36], [-3.03, 3.94, 25.81], [-0.56, 2.89, 24.9], [-3.03, 3.87, 43.49], [-5.61, 4.73, 42.73], [-8.19, 5.6, 42.0], [-5.61, 4.74, 40.12], [-8.19, 5.6, 39.38], [-5.6, 4.75, 38.64], [-3.02, 3.88, 36.74], [-5.6, 4.75, 35.99], [-8.18, 5.61, 35.25], [-5.6, 4.75, 33.35], [-8.18, 5.61, 32.6], [-5.6, 4.75, 31.86], [-3.02, 3.88, 29.95], [-5.6, 4.74, 29.25], [-8.2, 5.56, 28.48], [-5.54, 4.78, 26.71], [-8.15, 5.72, 25.9], [-5.65, 4.71, 25.23], [-4.75, 7.31, 43.49], [-7.33, 8.17, 42.73], [-1.3, 0.44, 42.0], [-7.33, 8.19, 40.12], [-1.3, 0.44, 39.38], [-7.32, 8.19, 38.64], [-4.74, 7.33, 36.74], [-7.32, 8.19, 35.99], [-1.3, 0.44, 35.25], [-7.32, 8.19, 33.35], [-1.3, 0.44, 32.6], [-7.32, 8.19, 31.86], [-4.74, 7.33, 29.95], [-7.32, 8.2, 29.25], [-1.34, 0.5, 28.47], [-7.38, 8.15, 26.71], [-1.29, 0.38, 25.81], [-7.28, 8.22, 25.23], [-1.31, 0.43, 43.49], [-3.89, 1.29, 42.73], [-6.47, 2.16, 42.0], [-3.89, 1.3, 40.12], [-6.47, 2.16, 39.38], [-3.88, 1.3, 38.64], [-1.3, 0.44, 36.74], [-3.88, 1.3, 35.99], [-6.46, 2.16, 35.25], [-3.88, 1.3, 33.35], [-6.46, 2.16, 32.6], [-3.88, 1.3, 31.86], [-1.3, 0.44, 29.95], [-3.89, 1.31, 29.21], [-6.46, 2.16, 28.47], [-4.0, 1.18, 26.35], [-6.46, 2.16, 25.76], [-3.76, 1.44, 24.9], [-8.19, 5.59, 43.49], [-2.16, 6.45, 42.73], [-4.75, 7.32, 42.0], [-2.16, 6.47, 40.12], [-4.75, 7.32, 39.38], [-2.16, 6.47, 38.64], [-8.18, 5.61, 36.74], [-2.16, 6.47, 35.99], [-4.74, 7.33, 35.25], [-2.16, 6.47, 33.35], [-4.74, 7.33, 32.6], [-2.16, 6.47, 31.86], [-8.18, 5.61, 29.95], [-2.16, 6.47, 29.22], [-4.72, 7.38, 28.48], [-2.16, 6.46, 26.64], [-4.78, 7.21, 25.9], [-2.16, 6.47, 25.16]], "largest_force_eV_per_A": 0.078}, "notes_on_the_results": {"warnings": ["ZnTe's bare levels, and so the dipole, are those of its partly filled plane, and may be far from a real surface's. So may the line-up, where the crystals hardly bond.", "Alone, the slab of ZnTe has rearranged, moving an atom of Zn by 1.4 Å. Its bare levels are that slab's, and the work is measured against it."]}, "run_times": ["structure search with the learned potential PET-MAD and D3 (138 atoms): 244 s on 16 vCPUs (AMD EPYC).", "r²SCAN+rVV10 potentials and edges of a bulk crystal in our DFT code, 2 runs (2 to 3 atoms): 4 s each on 16 vCPUs (AMD EPYC, Intel Xeon).", "HSE06 band edges of a bulk crystal in our DFT code, 2 runs (2 to 3 atoms): 8 to 26 s each on 16 vCPUs (AMD EPYC, Intel Xeon).", "r²SCAN+rVV10 relaxation of a slab in our DFT code, 5 runs (48 to 138 atoms): 44 to 764 s each on 16 vCPUs (Intel Xeon).", "r²SCAN+rVV10 single point of a slab in our DFT code, 5 runs (48 to 138 atoms): 68 to 471 s each on 16 vCPUs (Intel Xeon)."]}